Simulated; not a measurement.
{"material": "Fm-3m NbN(100) on R3m BaTiO₃(11-20)", "family": "metals on semiconductors and insulators", "design": {"substrate": "BaTiO3 R3m", "film": "NbN", "fit": 1}, "method": "One abrupt interface between two stoichiometric slabs in vacuum, at 0 K, with the film strained to the substrate. Indices are on the axes of each space group's standard setting. Each crystal was relaxed beforehand in r²SCAN+rVV10 in VASP. The learned potential PET-MAD ranked its faces and endings, and with D3 chose the arrangement, and but for magnetic metals and some other magnets set the film's thinning and inner displacements and each slab's far face, which DFT holds as they are. r²SCAN+rVV10 in our DFT code (PAW, 480 eV, dipole correction) relaxed up to 6 Å on each side of the interface, and the same atoms of each slab alone, for up to three pairs of endings. The values are those of the pair with the highest work of separation less the cost of its two cuts, which is the potential's less what the bare slabs gain in DFT. Band edges are those of the unstrained bulk crystals in HSE06, plus any spin–orbit shift from r²SCAN in VASP, lined up by the atoms' potentials in each slab's middle, and followed to the interface along any field there.", "check_against_measurements": {"summary": "The barriers were compared with published measurements on 249 pairs, whatever face was measured and with a pair's two barriers related by its measured gap, and were 0.45 eV off for electrons and 0.53 for holes (root mean square), with the largest misses on wide gaps. Their differences between two substrates under one metal beat predicting none, though for electrons only narrowly without the gaps of over 5 eV, but those between two metals on one substrate didn't: they were 0.44 eV off against 0.38, though 70% of those measured at 0.2 eV or more had the right sign. The works were compared with those of 62 pairs, mostly from liquid drops on ceramics or glass and then raised by 28% (the median by which the solid metals' calculated surface energies exceed their liquids' measured surface tensions), and were 0.76 J/m² too high on average, most of all on nitrides, SiC and diamond, and their differences were worse than predicting none (1.04 against 0.54 J/m²). The dipole is unchecked. Where two metals' barriers were calculated to differ by 0.65 eV or more, the measured difference was typically a third of that, so a ranking of metals is the calculation's, and may not hold in real contacts. The 25 electron barriers that were calculated at 0.6 eV or less, with 1.5 eV or more for holes, were 0.5 eV too low on average. About a fifth of the library was added after this comparison: most of its magnets, ordered alloys and semimetals, every crystal of over 24 atoms, and those with Pr, Nd or a noble gas. Eleven electron barriers with those metals, seven of them Cr's, were then 0.77 eV off, or 0.43 without Cr on BN, which was 2.2 eV too low. Three more were stopped unfinished.", "properties": {"electron barrier": {"bar": "missed, with an error in a change of substrate of 0.63 eV, against a bar of 0.40 and 1.31 for predicting no change", "least_change_taken_as_resolved": "0.65 eV"}, "hole barrier": {"bar": "missed, with an error in a change of substrate of 0.80 eV, against a bar of 0.40 and 1.71 for predicting no change", "least_change_taken_as_resolved": "0.8 eV"}}, "failed": {"a barrier's change between two metals on one substrate": "an error of 0.44 eV, against a bar of 0.40 and 0.38 for predicting no change", "work of separation": "an error in a change of 1.04 J/m², against a bar of 0.45 and 0.54 for predicting no change"}}, "known_limit": "Against measurements of liquid metals on crystals with a gap, this method's works of separation did worse than predicting no change. They are those of ideal, clean faces, and can be many times the measured ones, above all on diamond, SiC and nitrides.", "warnings": ["Nothing tests how far the two crystals would react in time, or whether this interface could be grown. Other faces, endings or oxygen contents can give very different values."], "caution": "Some of these results are doubtful; see the notes after them.", "substrate": {"formula": "BaTiO3", "space_group": "R3m", "lattice_lengths_A": [5.654, 5.654, 6.944], "face": "(11-20)", "cells_in_the_ending": 1, "outer_planes_before_relaxing": "O, BaTiO at 1.4 Å, O₂ at 2.8 Å (the cut goes through a plane of O₂, and leaves it partly filled, with O)", "on_the_relaxed_bare_face": "each element's outermost atom lies at a depth of 0.0 Å for O, 1.0 Å for Ba and 1.2 Å for Ti", "hse06_gap_eV": 3.67, "r2scan_rvv10_gap_without_spin_orbit_coupling_eV": 2.6, "spin_orbit_coupling_included": true, "bare_ionisation_energy_eV": 7.01, "bare_electron_affinity_eV": 3.35}, "film": {"formula": "NbN", "space_group": "Fm-3m", "lattice_lengths_A": [4.404, 4.404, 4.404], "face": "(100)", "cells_in_the_ending": 1, "outer_planes_before_relaxing": "NbN, NbN at 2.2 Å", "on_the_relaxed_bare_face": "each element's outermost atom lies at a depth of 0.0 Å for N and 0.4 Å for Nb", "note": "The lattice lengths are the unstrained crystal's, and the bare levels the strained film's.", "bare_work_function_eV": 2.99}, "fit": "9 cells of NbN(100) on 4 of BaTiO₃(11-20), with [011] along [1-100], in 90.7 Å² and 248 atoms; the film is strained by +4.8% and −0.9% in the plane and −0.4% along its normal", "values": {"electron_barrier_eV": 0.21, "hole_barrier_eV": 3.46, "work_of_separation_J_per_m2": 1.5, "shortest_distance_across_A": 2.0, "interface_dipole_eV": -0.56}, "standard_errors": {"electron_barrier_eV": 0.2, "hole_barrier_eV": 0.2, "interface_dipole_eV": 0.2}, "definitions": {"electron_barrier_eV": "The substrate's conduction edge less the Fermi level.", "hole_barrier_eV": "The Fermi level less the substrate's valence edge.", "work_of_separation_J_per_m2": "The energy to part the interface into two relaxed slabs, with the film still strained.", "shortest_distance_across_A": "The shortest distance between an atom of the substrate and one of the film.", "interface_dipole_eV": "How far joining raises the film's levels against the substrate's, from where a common vacuum level puts them.", "standard_errors": "Rough allowances for tied endings, a field in a slab, charge in r²SCAN's bands or a semimetal's gap on the k-mesh. They aren't statistical, and leave out the method's own error."}, "search": ["the learned potential PET-MAD, with D3's dispersion, relaxed 32 placings, and has a work of separation of 1.40 J/m² for this one", "BaTiO₃ ends, before relaxing and in one cell of its face, in O, BaTiO at 1.4 Å, O₂ at 2.8 Å (the cut goes through a plane of O₂, and leaves it partly filled, with O)", "NbN ends, before relaxing and in one cell of its face, in NbN, NbN at 2.2 Å"], "other_endings": [], "bonding": "shortest distance across 2.00 Å (Nb–O, the film's atom first); contacts within 1.17 times their covalent radii and 0.7 Å of both atoms' shortest: Nb–O 6.6 per nm² at 2.00–2.69 Å, N–Ba 3.3 per nm² at 2.97–3.31 Å, Nb–Ba 2.2 per nm² at 3.48–3.67 Å", "structure": {"cell_A": [[-7.988, 5.664, 0.0], [-8.018, -5.664, 0.0], [0.0, 0.0, 46.08]], "symbols": "O Ba Ti O O O Ba Ti O O O Ba Ti O O O Ba Ti O O O Ba Ti O O O Ba Ti O O O Ba Ti O O O Ba Ti O O O Ba Ti O O O Ba Ti O O O Ba Ti O O O Ba Ti O O O Ba Ti O O O Ba Ti O O O Ba Ti O O O Ba Ti O O O Ba Ti O O O Ba Ti O O O Ba Ti O O O Ba Ti O O O Ba Ti O O O Ba Ti O O O Ba Ti O O O Ba Ti O O O Ba Ti O O O Ba Ti O O O Ba Ti O O O Ba Ti O O Nb N Nb N Nb N Nb N Nb N Nb N Nb N Nb N Nb N Nb N Nb N Nb N Nb N Nb N Nb N Nb N Nb N Nb N Nb N Nb N Nb N Nb N Nb N Nb N Nb N Nb N Nb N Nb N Nb N Nb N Nb N Nb N Nb N Nb N Nb N Nb N Nb N Nb N Nb N Nb N Nb N Nb N Nb N Nb N Nb N Nb N Nb N Nb N Nb N Nb N Nb N Nb N Nb N Nb N", "substrate_atoms": 140, "positions_from_the_learned_potential_A": [[-2.04, -1.43, 6.85], [-8.01, 5.64, 7.89], [-10.0, 3.03, 8.11], [-8.04, 2.67, 8.03], [-10.03, 4.16, 9.52], [-10.05, 1.24, 9.37], [-8.0, 2.82, 10.88], [-9.95, 0.08, 10.83], [-0.08, -0.05, 10.83], [-10.04, 1.34, 12.25], [-10.04, 4.17, 12.28], [-7.99, 5.66, 13.68], [-9.96, 2.89, 13.68], [-8.06, 2.77, 13.68], [-10.04, 4.17, 15.08], [-10.04, 1.34, 15.11], [-8.0, 2.83, 16.51], [-9.97, 0.05, 16.51], [-8.06, 5.6, 16.51], [-10.04, 1.34, 17.9], [-10.04, 4.17, 17.94], [-7.99, 5.66, 19.33], [-9.96, 2.89, 19.33], [-8.06, 2.77, 19.33], [-10.03, 4.2, 20.76], [-10.04, 1.36, 20.87], [-8.0, 2.78, 22.14], [-9.96, -0.05, 22.09], [-8.04, 5.6, 22.23], [-9.79, 1.4, 23.93], [-10.04, 4.12, 23.53], [-7.94, 5.56, 25.14], [-10.25, 2.96, 24.89], [-7.34, 2.45, 26.0], [-9.92, 4.24, 26.17], [-6.03, 4.23, 6.85], [-12.02, -0.02, 7.89], [-6.0, 3.03, 8.11], [-4.04, 2.67, 8.03], [-6.03, 4.16, 9.52], [-6.05, 1.24, 9.37], [-4.0, 2.82, 10.88], [-5.95, 0.08, 10.83], [-12.08, -0.05, 10.83], [-6.04, 1.34, 12.25], [-6.03, 4.17, 12.28], [-12.01, -0.0, 13.68], [-5.96, 2.89, 13.68], [-4.06, 2.77, 13.68], [-6.03, 4.17, 15.08], [-6.04, 1.34, 15.11], [-4.0, 2.83, 16.51], [-5.96, 0.05, 16.51], [-12.07, -0.06, 16.51], [-6.04, 1.34, 17.9], [-6.03, 4.17, 17.94], [-12.01, -0.0, 19.33], [-5.96, 2.89, 19.33], [-4.06, 2.77, 19.33], [-6.01, 4.19, 20.79], [-6.04, 1.35, 20.83], [-4.04, 2.78, 22.14], [-5.99, 0.06, 22.19], [-12.02, -0.06, 22.29], [-6.1, 1.25, 23.66], [-6.11, 4.09, 23.6], [-11.81, -0.0, 25.06], [-5.81, 3.04, 25.09], [-4.03, 2.55, 24.95], [-13.71, -1.1, 26.17], [-10.04, -1.43, 6.85], [-8.02, -0.02, 7.89], [-10.02, -2.63, 8.11], [-8.06, -3.0, 8.03], [-10.05, -1.51, 9.52], [-2.04, 1.24, 9.37], [-8.01, -2.84, 10.88], [-1.94, 0.08, 10.83], [-8.08, -0.05, 10.83], [-2.04, 1.34, 12.25], [-10.05, -1.49, 12.28], [-8.01, -0.0, 13.68], [-9.97, -2.78, 13.68], [-8.08, -2.89, 13.68], [-10.05, -1.49, 15.08], [-2.04, 1.34, 15.11], [-8.01, -2.84, 16.51], [-1.96, 0.05, 16.51], [-8.07, -0.06, 16.51], [-2.04, 1.34, 17.9], [-10.05, -1.49, 17.94], [-8.01, -0.0, 19.33], [-9.97, -2.78, 19.33], [-8.08, -2.89, 19.33], [-10.04, -1.44, 20.79], [-2.04, 1.37, 20.84], [-8.01, -2.9, 22.1], [-1.97, 0.01, 22.15], [-8.07, -0.08, 22.21], [-2.05, 1.21, 23.69], [-10.01, -1.51, 23.59], [-7.92, -0.02, 25.16], [-9.99, -2.84, 24.81], [-8.06, -3.07, 24.97], [-10.26, -1.86, 26.3], [-6.04, -1.43, 6.85], [-4.02, -0.02, 7.89], [-6.01, -2.63, 8.11], [-12.05, 2.67, 8.03], [-6.05, -1.51, 9.52], [-14.05, 1.24, 9.37], [-12.0, 2.82, 10.88], [-13.95, 0.08, 10.83], [-4.08, -0.05, 10.83], [-14.04, 1.34, 12.25], [-6.05, -1.49, 12.28], [-4.0, -0.0, 13.68], [-5.97, -2.78, 13.68], [-12.07, 2.77, 13.68], [-6.05, -1.49, 15.08], [-14.04, 1.34, 15.11], [-12.0, 2.83, 16.51], [-13.97, 0.05, 16.51], [-4.07, -0.06, 16.51], [-14.04, 1.34, 17.9], [-6.05, -1.49, 17.94], [-4.0, -0.0, 19.33], [-5.97, -2.78, 19.33], [-12.07, 2.77, 19.33], [-6.05, -1.51, 20.76], [-14.02, 1.32, 20.86], [-12.04, 2.8, 22.08], [-13.98, -0.01, 22.19], [-4.08, -0.07, 22.24], [-14.0, 1.24, 23.71], [-6.07, -1.55, 23.56], [-4.08, -0.08, 25.06], [-6.14, -2.81, 24.84], [-12.05, 2.7, 25.04], [-6.15, -1.63, 26.24], [-4.12, -1.54, 38.96], [-11.67, 1.92, 39.23], [-11.67, 1.92, 37.04], [-4.12, -1.54, 36.88], [-4.12, -1.55, 34.73], [-11.67, 1.91, 34.73], [-11.7, 2.15, 32.62], [-4.31, -1.4, 32.56], [-4.03, -1.37, 30.35], [-11.68, 2.0, 30.38], [-11.87, 2.17, 28.36], [-4.14, -1.35, 28.15], [-2.34, 0.98, 38.96], [-1.9, -1.23, 39.23], [-1.89, -1.23, 37.04], [-2.33, 0.97, 36.88], [-2.34, 0.97, 34.73], [-1.9, -1.24, 34.73], [-2.09, -1.06, 32.58], [-2.23, 1.19, 32.57], [-2.41, 0.94, 30.36], [-1.85, -1.21, 30.42], [-1.88, -1.28, 28.23], [-2.26, 1.09, 28.13], [-8.57, -2.17, 38.96], [-8.13, -4.37, 39.23], [-8.13, -4.37, 37.04], [-8.57, -2.17, 36.88], [-8.57, -2.18, 34.73], [-8.13, -4.38, 34.73], [-8.04, -4.16, 32.59], [-8.74, -1.98, 32.62], [-8.42, -2.16, 30.45], [-8.19, -4.42, 30.41], [-8.07, -4.13, 28.38], [-8.56, -2.03, 28.3], [-6.78, 0.35, 38.96], [-6.34, -1.86, 39.23], [-6.34, -1.86, 37.04], [-6.78, 0.34, 36.88], [-6.79, 0.34, 34.73], [-6.35, -1.87, 34.73], [-6.46, -1.93, 32.53], [-6.67, 0.33, 32.61], [-6.97, 0.46, 30.41], [-6.27, -1.64, 30.39], [-6.38, -1.82, 28.25], [-6.94, 0.42, 28.24], [-5.0, 2.87, 38.96], [-4.56, 0.66, 39.23], [-4.56, 0.66, 37.04], [-5.0, 2.86, 36.88], [-5.0, 2.86, 34.73], [-4.56, 0.65, 34.73], [-4.41, 0.77, 32.59], [-5.17, 2.84, 32.56], [-4.92, 3.06, 30.37], [-4.71, 0.8, 30.42], [-4.33, 0.8, 28.41], [-4.98, 2.82, 28.16], [-11.23, -0.28, 38.96], [-10.79, -2.49, 39.23], [-10.79, -2.49, 37.04], [-11.23, -0.28, 36.88], [-11.23, -0.29, 34.73], [-10.79, -2.49, 34.73], [-10.99, -2.34, 32.55], [-11.2, -0.07, 32.56], [-11.38, -0.36, 30.34], [-10.67, -2.5, 30.39], [-10.82, -2.29, 28.24], [-11.39, -0.12, 28.15], [-9.45, 2.24, 38.96], [-9.01, 0.03, 39.23], [-9.0, 0.03, 37.04], [-9.44, 2.23, 36.88], [-9.45, 2.23, 34.73], [-9.01, 0.02, 34.73], [-8.95, 0.27, 32.58], [-9.56, 2.43, 32.53], [-9.32, 2.3, 30.3], [-9.16, 0.02, 30.44], [-9.15, 0.16, 28.44], [-9.61, 2.23, 28.07], [-7.66, 4.75, 38.96], [-7.22, 2.55, 39.23], [-7.22, 2.55, 37.04], [-7.66, 4.75, 36.88], [-7.66, 4.74, 34.73], [-7.22, 2.54, 34.73], [-7.38, 2.5, 32.54], [-7.69, 4.81, 32.58], [-7.68, 4.67, 30.28], [-7.1, 2.59, 30.34], [-7.43, 2.55, 28.16], [-7.73, 4.86, 28.13], [-5.91, -4.06, 38.96], [-13.45, -0.6, 39.23], [-13.45, -0.6, 37.04], [-5.9, -4.06, 36.88], [-5.91, -4.07, 34.73], [-13.46, -0.61, 34.73], [-13.34, -0.65, 32.54], [-5.83, -4.1, 32.53], [-6.02, -3.85, 30.32], [-13.58, -0.42, 30.37], [-13.49, -0.79, 28.21], [-5.94, -4.0, 28.07]], "relaxed_positions_A": [[-2.04, -1.43, 6.85], [-8.01, 5.64, 7.89], [-10.0, 3.03, 8.11], [-8.04, 2.67, 8.03], [-10.03, 4.16, 9.52], [-10.05, 1.24, 9.37], [-8.0, 2.82, 10.88], [-9.95, 0.08, 10.83], [-0.08, -0.05, 10.83], [-10.04, 1.34, 12.25], [-10.04, 4.17, 12.28], [-7.99, 5.66, 13.68], [-9.96, 2.89, 13.68], [-8.06, 2.77, 13.68], [-10.04, 4.17, 15.08], [-10.04, 1.34, 15.11], [-8.0, 2.83, 16.51], [-9.97, 0.05, 16.51], [-8.06, 5.6, 16.51], [-10.04, 1.34, 17.9], [-10.04, 4.17, 17.94], [-7.99, 5.66, 19.33], [-9.96, 2.89, 19.33], [-8.06, 2.77, 19.33], [-10.03, 4.22, 20.76], [-10.02, 1.38, 20.86], [-8.01, 2.79, 22.14], [-9.99, -0.04, 22.08], [-8.02, 5.61, 22.23], [-9.83, 1.42, 23.94], [-10.07, 4.1, 23.56], [-7.95, 5.57, 25.03], [-10.25, 2.95, 24.94], [-7.39, 2.49, 25.97], [-9.92, 4.36, 26.12], [-6.03, 4.23, 6.85], [-12.02, -0.02, 7.89], [-6.0, 3.03, 8.11], [-4.04, 2.67, 8.03], [-6.03, 4.16, 9.52], [-6.05, 1.24, 9.37], [-4.0, 2.82, 10.88], [-5.95, 0.08, 10.83], [-12.08, -0.05, 10.83], [-6.04, 1.34, 12.25], [-6.03, 4.17, 12.28], [-12.01, -0.0, 13.68], [-5.96, 2.89, 13.68], [-4.06, 2.77, 13.68], [-6.03, 4.17, 15.08], [-6.04, 1.34, 15.11], [-4.0, 2.83, 16.51], [-5.96, 0.05, 16.51], [-12.07, -0.06, 16.51], [-6.04, 1.34, 17.9], [-6.03, 4.17, 17.94], [-12.01, -0.0, 19.33], [-5.96, 2.89, 19.33], [-4.06, 2.77, 19.33], [-6.0, 4.21, 20.77], [-6.04, 1.37, 20.83], [-4.03, 2.78, 22.14], [-6.02, 0.04, 22.14], [-11.98, -0.05, 22.25], [-6.07, 1.34, 23.73], [-6.07, 4.11, 23.58], [-11.87, -0.03, 24.99], [-5.84, 2.97, 25.0], [-4.0, 2.62, 25.09], [-13.79, -1.09, 26.13], [-10.04, -1.43, 6.85], [-8.02, -0.02, 7.89], [-10.02, -2.63, 8.11], [-8.06, -3.0, 8.03], [-10.05, -1.51, 9.52], [-2.04, 1.24, 9.37], [-8.01, -2.84, 10.88], [-1.94, 0.08, 10.83], [-8.08, -0.05, 10.83], [-2.04, 1.34, 12.25], [-10.05, -1.49, 12.28], [-8.01, -0.0, 13.68], [-9.97, -2.78, 13.68], [-8.08, -2.89, 13.68], [-10.05, -1.49, 15.08], [-2.04, 1.34, 15.11], [-8.01, -2.84, 16.51], [-1.96, 0.05, 16.51], [-8.07, -0.06, 16.51], [-2.04, 1.34, 17.9], [-10.05, -1.49, 17.94], [-8.01, -0.0, 19.33], [-9.97, -2.78, 19.33], [-8.08, -2.89, 19.33], [-10.02, -1.43, 20.77], [-2.04, 1.38, 20.84], [-8.01, -2.89, 22.1], [-2.02, 0.01, 22.13], [-8.03, -0.06, 22.23], [-2.05, 1.27, 23.72], [-9.99, -1.53, 23.58], [-7.93, 0.02, 25.12], [-9.97, -2.8, 24.85], [-8.05, -3.07, 25.04], [-10.13, -1.63, 26.29], [-6.04, -1.43, 6.85], [-4.02, -0.02, 7.89], [-6.01, -2.63, 8.11], [-12.05, 2.67, 8.03], [-6.05, -1.51, 9.52], [-14.05, 1.24, 9.37], [-12.0, 2.82, 10.88], [-13.95, 0.08, 10.83], [-4.08, -0.05, 10.83], [-14.04, 1.34, 12.25], [-6.05, -1.49, 12.28], [-4.0, -0.0, 13.68], [-5.97, -2.78, 13.68], [-12.07, 2.77, 13.68], [-6.05, -1.49, 15.08], [-14.04, 1.34, 15.11], [-12.0, 2.83, 16.51], [-13.97, 0.05, 16.51], [-4.07, -0.06, 16.51], [-14.04, 1.34, 17.9], [-6.05, -1.49, 17.94], [-4.0, -0.0, 19.33], [-5.97, -2.78, 19.33], [-12.07, 2.77, 19.33], [-6.03, -1.45, 20.76], [-14.03, 1.35, 20.84], [-12.04, 2.79, 22.08], [-14.01, -0.01, 22.14], [-4.06, -0.05, 22.25], [-13.98, 1.3, 23.71], [-6.04, -1.55, 23.57], [-4.07, -0.05, 25.04], [-6.12, -2.8, 24.85], [-12.05, 2.7, 25.2], [-6.18, -1.55, 26.22], [-4.24, -1.45, 38.91], [-11.79, 2.01, 39.17], [-11.79, 2.01, 36.99], [-4.24, -1.45, 36.82], [-4.24, -1.46, 34.67], [-11.79, 2.0, 34.67], [-11.78, 1.93, 32.58], [-4.35, -1.57, 32.5], [-4.07, -1.26, 30.33], [-11.78, 2.05, 30.24], [-12.0, 2.17, 28.2], [-4.19, -1.34, 28.14], [-2.46, 1.07, 38.91], [-2.02, -1.14, 39.17], [-2.01, -1.14, 36.99], [-2.45, 1.07, 36.82], [-2.46, 1.06, 34.67], [-2.02, -1.14, 34.67], [-2.18, -0.96, 32.54], [-2.38, 1.27, 32.46], [-2.51, 1.03, 30.25], [-1.92, -1.14, 30.34], [-1.84, -1.32, 28.13], [-2.33, 1.11, 28.05], [-8.69, -2.08, 38.91], [-8.25, -4.28, 39.17], [-8.25, -4.28, 36.99], [-8.69, -2.08, 36.82], [-8.69, -2.09, 34.67], [-8.25, -4.29, 34.67], [-8.16, -4.11, 32.55], [-8.85, -1.94, 32.6], [-8.54, -2.02, 30.5], [-8.27, -4.3, 30.33], [-8.12, -4.1, 28.3], [-8.64, -2.05, 28.34], [-6.91, 0.44, 38.91], [-6.46, -1.76, 39.17], [-6.46, -1.76, 36.99], [-6.9, 0.44, 36.82], [-6.91, 0.43, 34.67], [-6.47, -1.77, 34.67], [-6.59, -1.92, 32.48], [-6.8, 0.36, 32.55], [-7.04, 0.38, 30.33], [-6.31, -1.68, 30.33], [-6.44, -1.84, 28.18], [-6.99, 0.42, 28.27], [-5.12, 2.96, 38.91], [-4.68, 0.75, 39.17], [-4.68, 0.75, 36.99], [-5.12, 2.95, 36.82], [-5.12, 2.95, 34.67], [-4.68, 0.74, 34.67], [-4.49, 0.63, 32.55], [-5.24, 2.79, 32.57], [-5.06, 3.1, 30.44], [-4.8, 0.85, 30.42], [-4.44, 0.82, 28.39], [-5.1, 2.87, 28.2], [-11.35, -0.19, 38.91], [-10.91, -2.39, 39.17], [-10.91, -2.39, 36.99], [-11.35, -0.19, 36.82], [-11.35, -0.2, 34.67], [-10.92, -2.4, 34.67], [-11.12, -2.27, 32.49], [-11.28, -0.14, 32.41], [-11.43, -0.29, 30.16], [-10.81, -2.43, 30.32], [-10.94, -2.24, 28.17], [-11.58, -0.07, 27.94], [-9.57, 2.33, 38.91], [-9.13, 0.12, 39.17], [-9.13, 0.12, 36.99], [-9.56, 2.32, 36.82], [-9.57, 2.32, 34.67], [-9.13, 0.11, 34.67], [-9.07, 0.37, 32.56], [-9.69, 2.5, 32.4], [-9.49, 2.34, 30.14], [-9.23, 0.12, 30.36], [-9.42, 0.04, 28.27], [-9.74, 2.19, 27.88], [-7.78, 4.85, 38.91], [-7.34, 2.64, 39.17], [-7.34, 2.64, 36.99], [-7.78, 4.84, 36.82], [-7.78, 4.84, 34.67], [-7.34, 2.63, 34.67], [-7.51, 2.54, 32.51], [-7.8, 4.87, 32.54], [-7.76, 4.7, 30.35], [-7.24, 2.57, 30.32], [-7.55, 2.6, 28.13], [-7.77, 4.86, 28.12], [-6.03, -3.97, 38.91], [-13.58, -0.51, 39.17], [-13.57, -0.51, 36.99], [-6.02, -3.97, 36.82], [-6.03, -3.98, 34.67], [-13.58, -0.51, 34.67], [-13.5, -0.6, 32.49], [-5.95, -4.07, 32.42], [-6.05, -3.86, 30.15], [-13.65, -0.38, 30.29], [-13.59, -0.77, 28.1], [-6.03, -4.04, 27.88]], "largest_force_eV_per_A": 0.052}, "notes_on_the_results": {"warnings": ["BaTiO₃'s bare levels, and so the dipole, are those of its partly filled plane, and may be far from a real surface's. So may the line-up, where the crystals hardly bond.", "The Fermi level has reached r²SCAN's own conduction band, whose carriers hold it back, so the barriers are less sure. The edges are read just behind the relaxed atoms.", "The joined cell has rearranged, moving an atom of O in BaTiO₃ by 1.2 Å, and another search could end elsewhere.", "The crystals have begun to react or mix, and the values include that. These atoms have lost at least half of their shortest bonds to their own crystal, and are bonded to the other: 1 O of BaTiO₃ (from Ti to Nb)."]}, "run_times": ["structure search with the learned potential PET-MAD and D3 (248 atoms): 581 s on 16 vCPUs (AMD EPYC).", "r²SCAN+rVV10 potentials and edges of a bulk crystal in our DFT code (5 atoms): 8 s on 16 vCPUs (Intel Xeon).", "HSE06 band edges of a bulk crystal in our DFT code (5 atoms): 6 s on 16 vCPUs (AMD EPYC).", "r²SCAN+rVV10 relaxation of a slab in our DFT code, 5 runs (108 to 248 atoms): 178 to 2,790 s each on 16 vCPUs (AMD EPYC).", "r²SCAN+rVV10 single point of a slab in our DFT code (248 atoms): 401 s on 60 vCPUs (AMD EPYC).", "r²SCAN+rVV10 single point of a slab in our DFT code, 2 runs (108 to 140 atoms): 155 to 264 s each on 16 vCPUs (Intel Xeon)."]}